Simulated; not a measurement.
{"material": "Fm-3m YN(100) on I4/mmm Ba₂HfS₄(001)", "family": "junctions of semiconductors and insulators", "design": {"substrate": "Ba2HfS4", "film": "YN", "fit": 1}, "method": "One abrupt interface between two stoichiometric slabs in vacuum, at 0 K, with the film strained to the substrate. Indices are on the axes of each space group's standard setting. Each crystal was relaxed beforehand in r²SCAN+rVV10 in VASP. The learned potential PET-MAD ranked its faces and endings, and with D3 chose the arrangement, and but for magnetic metals and some other magnets set the film's thinning and inner displacements and each slab's far face, which DFT holds as they are. r²SCAN+rVV10 in our DFT code (PAW, 480 eV, dipole correction) relaxed up to 6 Å on each side of the interface, and the same atoms of each slab alone, for up to three pairs of endings. The values are those of the pair with the highest work of separation less the cost of its two cuts, which is the potential's less what the bare slabs gain in DFT. Band edges are those of the unstrained bulk crystals in HSE06, plus any spin–orbit shift from r²SCAN in VASP, lined up by the atoms' potentials in each slab's middle, and followed to the interface along any field there.", "check_against_measurements": {"summary": "The valence offsets were compared with published measurements on 103 pairs, whatever face was measured, and the conduction offsets on 40, many of them derived from measured gaps. They were 0.91 and 0.93 eV off (root mean square). Half of the valence offsets were within 0.38 eV, but 19 missed by over 1 eV, and the worst by 3.9 eV. Sorted afterwards, those with a face that is said to be made neutral by a partly filled plane, or with a warning of a field, did no better than predicting no change, and those with a gap of over 6 eV were about 1.2 eV off. The work and the dipole are unchecked. About a fifth of the library was added after this comparison: most of its magnets, ordered alloys and semimetals, every crystal of over 24 atoms, and those with Pr, Nd or a noble gas.", "properties": {"valence offset": {"bar": "missed, with a mean error in a change of 0.92 eV, against a bar of 0.35 and 1.76 for predicting no change", "least_change_taken_as_resolved": "0.95 eV"}, "conduction offset": {"bar": "missed, with a mean error in a change of 0.70 eV, against a bar of 0.35 and 1.42 for predicting no change", "least_change_taken_as_resolved": "0.95 eV"}}}, "known_limit": "Our DFT code often warns that a k-mesh, which is shifted off Γ, lacks the crystal's symmetry. For 107 bulk crystals with that warning, the HSE06 gaps were within 0.1 eV of VASP's. Its effect on the slabs is untested.", "warnings": ["Nothing tests how far the two crystals would react in time, or whether this interface could be grown. Other faces, endings or oxygen contents can give very different values."], "substrate": {"formula": "Ba2HfS4", "space_group": "I4/mmm", "lattice_lengths_A": [4.922, 4.922, 15.737], "face": "(001)", "cells_in_the_ending": 1, "outer_planes_before_relaxing": "S, Ba at 0.3 Å, HfS₂ at 2.6 Å", "on_the_relaxed_bare_face": "each element's outermost atom lies at a depth of 0.0 Å for S, 0.4 Å for Ba and 2.5 Å for Hf", "hse06_gap_eV": 1.62, "r2scan_rvv10_gap_without_spin_orbit_coupling_eV": 1.15, "spin_orbit_coupling_included": true, "bare_ionisation_energy_eV": 4.91, "bare_electron_affinity_eV": 3.29}, "film": {"formula": "YN", "space_group": "Fm-3m", "lattice_lengths_A": [4.887, 4.887, 4.887], "face": "(100)", "cells_in_the_ending": 1, "outer_planes_before_relaxing": "YN, YN at 2.4 Å", "on_the_relaxed_bare_face": "each element's outermost atom lies at a depth of 0.0 Å for Y and 0.0 Å for N", "note": "The lattice lengths are the unstrained crystal's, and the bare levels the strained film's.", "hse06_gap_eV": 1.06, "r2scan_rvv10_gap_without_spin_orbit_coupling_eV": 0.55, "spin_orbit_coupling_included": true, "bare_ionisation_energy_eV": 4.1, "bare_electron_affinity_eV": 3.03}, "fit": "2 cells of YN(100) on 1 of Ba₂HfS₄(001), with [010] along [010], in 24.2 Å² and 61 atoms; the film is strained by +0.7% and +0.7% in the plane and −0.1% along its normal", "values": {"valence_offset_eV": 1.02, "conduction_offset_eV": 0.46, "work_of_separation_J_per_m2": 0.54, "shortest_distance_across_A": 3.08, "interface_dipole_eV": 0.21, "alignment": "staggered (type II), with the lower conduction edge in Ba₂HfS₄ and the higher valence edge in YN"}, "standard_errors": {}, "definitions": {"valence_offset_eV": "The film's valence edge less the substrate's.", "conduction_offset_eV": "The film's conduction edge less the substrate's.", "work_of_separation_J_per_m2": "The energy to part the interface into two relaxed slabs, with the film still strained.", "shortest_distance_across_A": "The shortest distance between an atom of the substrate and one of the film.", "interface_dipole_eV": "How far joining raises the film's levels against the substrate's, from where a common vacuum level puts them."}, "search": ["the learned potential PET-MAD, with D3's dispersion, relaxed 32 placings, and has a work of separation of 0.70 J/m² for this one", "Ba₂HfS₄ ends, before relaxing and in one cell of its face, in S, Ba at 0.3 Å, HfS₂ at 2.6 Å", "YN ends, before relaxing and in one cell of its face, in YN, YN at 2.4 Å"], "other_endings": [], "bonding": "shortest distance across 3.08 Å (Y–S, the film's atom first); contacts within 1.17 times their covalent radii and 0.7 Å of both atoms' shortest: Y–S 4.1 per nm² at 3.08 Å, N–Ba 4.1 per nm² at 3.30 Å, Y–Ba 4.1 per nm² at 3.68 Å", "structure": {"cell_A": [[4.922, 0.0, 0.0], [0.0, 4.922, 0.0], [0.0, 0.0, 60.48]], "symbols": "S Ba Hf S S Ba S S Ba Hf S S Ba S S Ba Hf S S Ba S Y N Y N Y N Y N Y N Y N Y N Y N Y N Y N Y N Y N Y N Y N Y N Y N Y N Y N Y N Y N", "substrate_atoms": 21, "positions_from_the_learned_potential_A": [[4.92, 4.92, 7.45], [2.46, 2.46, 7.87], [0.0, 4.92, 9.97], [2.46, 4.92, 10.01], [0.0, 2.46, 10.01], [2.46, 2.46, 12.25], [4.92, 4.92, 12.57], [2.46, 2.46, 15.32], [4.92, 4.92, 15.64], [2.46, 2.46, 17.88], [4.92, 2.46, 17.88], [2.46, 4.92, 17.88], [0.0, 0.0, 20.12], [2.46, 2.46, 20.43], [4.92, 4.92, 23.19], [2.46, 2.46, 23.51], [4.92, 0.01, 25.72], [2.46, 0.07, 25.76], [0.0, 2.46, 25.74], [2.46, 2.7, 27.87], [4.92, 4.77, 28.31], [2.47, 3.58, 53.03], [2.47, 1.12, 52.99], [2.48, 1.12, 50.66], [2.47, 3.58, 50.67], [2.47, 3.58, 48.21], [0.01, 3.58, 48.21], [2.47, 1.12, 45.77], [2.47, 3.58, 45.77], [2.47, 3.58, 43.33], [0.01, 3.58, 43.33], [2.47, 1.12, 40.89], [2.47, 3.58, 40.89], [2.47, 3.58, 38.45], [0.01, 3.58, 38.45], [2.47, 1.12, 36.01], [2.47, 3.58, 36.01], [2.48, 3.57, 33.54], [0.01, 3.61, 33.56], [2.48, 1.09, 31.22], [2.47, 3.52, 31.15], [0.01, 1.12, 53.03], [0.01, 3.58, 52.99], [0.02, 3.58, 50.66], [0.01, 1.12, 50.67], [0.01, 1.12, 48.21], [2.47, 1.12, 48.21], [0.01, 3.58, 45.77], [0.01, 1.12, 45.77], [0.01, 1.12, 43.33], [2.47, 1.12, 43.33], [0.01, 3.58, 40.89], [0.01, 1.12, 40.89], [0.01, 1.12, 38.45], [2.47, 1.12, 38.45], [0.01, 3.58, 36.01], [0.01, 1.12, 36.01], [0.01, 1.12, 33.56], [2.48, 1.11, 33.54], [0.01, 3.59, 31.09], [0.01, 1.2, 31.29]], "relaxed_positions_A": [[4.92, 4.92, 7.45], [2.46, 2.46, 7.87], [0.0, 4.92, 9.97], [2.46, 4.92, 10.01], [0.0, 2.46, 10.01], [2.46, 2.46, 12.25], [4.92, 4.92, 12.57], [2.46, 2.46, 15.32], [4.92, 4.92, 15.64], [2.46, 2.46, 17.88], [4.92, 2.46, 17.88], [2.46, 4.92, 17.88], [0.0, 0.0, 20.12], [2.46, 2.46, 20.43], [4.92, 4.92, 23.19], [2.46, 2.46, 23.51], [4.92, 0.04, 25.76], [2.46, 0.08, 25.76], [0.0, 2.48, 25.73], [2.46, 2.73, 27.95], [4.92, 4.78, 28.3], [2.47, 3.58, 53.03], [2.47, 1.12, 53.0], [2.48, 1.12, 50.66], [2.47, 3.58, 50.68], [2.47, 3.58, 48.22], [0.01, 3.58, 48.22], [2.47, 1.12, 45.78], [2.47, 3.58, 45.78], [2.47, 3.58, 43.34], [0.01, 3.58, 43.34], [2.47, 1.12, 40.9], [2.47, 3.58, 40.9], [2.47, 3.58, 38.45], [0.01, 3.58, 38.45], [2.47, 1.12, 36.01], [2.47, 3.58, 36.01], [2.47, 3.58, 33.57], [0.01, 3.61, 33.57], [2.47, 1.11, 31.25], [2.47, 3.53, 31.15], [0.01, 1.12, 53.03], [0.01, 3.58, 53.0], [0.02, 3.58, 50.66], [0.01, 1.12, 50.68], [0.01, 1.12, 48.22], [2.47, 1.12, 48.22], [0.01, 3.58, 45.78], [0.01, 1.12, 45.78], [0.01, 1.12, 43.34], [2.47, 1.12, 43.34], [0.01, 3.58, 40.9], [0.01, 1.12, 40.9], [0.01, 1.12, 38.45], [2.47, 1.12, 38.45], [0.01, 3.58, 36.01], [0.01, 1.12, 36.01], [0.01, 1.12, 33.58], [2.47, 1.11, 33.55], [0.01, 3.58, 31.14], [0.01, 1.22, 31.31]], "largest_force_eV_per_A": 0.013}, "run_times": ["structure search with the learned potential PET-MAD and D3 (61 atoms): 154 s on 16 vCPUs (AMD EPYC).", "r²SCAN+rVV10 potentials and edges of a bulk crystal in our DFT code, 2 runs (2 to 7 atoms): 4 to 10 s each on 16 vCPUs (AMD EPYC).", "HSE06 band edges of a bulk crystal in our DFT code, 2 runs (2 to 7 atoms): 5 to 9 s each on 16 vCPUs (AMD EPYC).", "r²SCAN+rVV10 relaxation of a slab in our DFT code, 3 runs (21 to 61 atoms): 36 to 386 s each on 16 vCPUs (Intel Xeon).", "r²SCAN+rVV10 single point of a slab in our DFT code, 3 runs (21 to 61 atoms): 16 to 126 s each on 16 vCPUs (Intel Xeon)."]}